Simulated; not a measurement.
{"formula": "Mn12P5", "space_group": "I4/m", "property": "a calculation that gave no result", "of": {"calculation": "magnetocrystalline anisotropy", "settings": {"functional": "r2SCAN", "self-consistent": false}}, "method": {"name": "magnetocrystalline anisotropy, for the crystal as relaxed in r²SCAN", "program": "dft"}, "notes": ["The remaining notes are on the crystal's structure and ground state.", "r²SCAN can give a metal moments that are too large, or that the real one lacks, and can choose the wrong order.", "r²SCAN's large moments on Mn made several metals' volumes over 5% too large in our tests."], "structure": {"cell": {"a": 8.997, "c": 5.168}, "sites": [["Mn", "8h", 0.0636, 0.3601, 0], ["Mn", "16i", 0.1166, 0.8172, 0.2462], ["P", "2a", 0, 0, 0], ["P", "8h", 0.198, 0.5871, 0]], "relaxed_in": "r²SCAN", "starting_structure": "a guess, made by putting other elements into another crystal's structure, and relaxing or resizing it with learned potentials"}, "ground_state": {"method": "r²SCAN", "program": "dft", "energy_above_hull_meV_per_atom": 56, "magnetic_order": "ferrimagnetic"}, "notes_on_the_results": {"notes": ["The anisotropy is not settled, since the spins' response to spin–orbit coupling comes out unstable. An unstable response may be the method's fault, or the calculated collinear order may be no minimum."]}, "run_times": {"this_calculation": ["r²SCAN single point with force-theorem magnetic anisotropy, stopped by an error, 3 runs (17 atoms, 7×7×7 k-mesh, spin-polarised): 81 s to 2.2 min each on 16 vCPUs (Intel Xeon), summing to 5.4 min."]}}